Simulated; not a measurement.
{"material": "Imma Zn₂SnO₄(100) [spinel (110)] on P-4m2 CdZnTe₂(100) [zincblende (110)]", "family": "junctions of semiconductors and insulators", "design": {"substrate": "CdZnTe2", "film": "Zn2SnO4", "fit": 1}, "method": "One abrupt interface between two stoichiometric slabs in vacuum, at 0 K, with the film strained to the substrate. Indices are on the axes of each space group's standard setting. Each crystal was relaxed beforehand in r²SCAN+rVV10 in VASP. The learned potential PET-MAD ranked its faces and endings, and with D3 chose the arrangement, and but for magnetic metals and some other magnets set the film's thinning and inner displacements and each slab's far face, which DFT holds as they are. r²SCAN+rVV10 in our DFT code (PAW, 480 eV, dipole correction) relaxed up to 6 Å on each side of the interface, and the same atoms of each slab alone, for up to three pairs of endings. The values are those of the pair with the highest work of separation less the cost of its two cuts, which is the potential's less what the bare slabs gain in DFT. Band edges are those of the unstrained bulk crystals in HSE06, plus any spin–orbit shift from r²SCAN in VASP, lined up by the atoms' potentials in each slab's middle, and followed to the interface along any field there.", "check_against_measurements": {"summary": "The valence offsets were compared with published measurements on 103 pairs, whatever face was measured, and the conduction offsets on 40, many of them derived from measured gaps. They were 0.91 and 0.93 eV off (root mean square). Half of the valence offsets were within 0.38 eV, but 19 missed by over 1 eV, and the worst by 3.9 eV. Sorted afterwards, those with a face that is said to be made neutral by a partly filled plane, or with a warning of a field, did no better than predicting no change, and those with a gap of over 6 eV were about 1.2 eV off. The work and the dipole are unchecked. About a fifth of the library was added after this comparison: most of its magnets, ordered alloys and semimetals, every crystal of over 24 atoms, and those with Pr, Nd or a noble gas.", "properties": {"valence offset": {"bar": "missed, with a mean error in a change of 0.92 eV, against a bar of 0.35 and 1.76 for predicting no change", "least_change_taken_as_resolved": "0.95 eV"}, "conduction offset": {"bar": "missed, with a mean error in a change of 0.70 eV, against a bar of 0.35 and 1.42 for predicting no change", "least_change_taken_as_resolved": "0.95 eV"}}}, "known_limit": "Our DFT code often warns that a k-mesh, which is shifted off Γ, lacks the crystal's symmetry. For 107 bulk crystals with that warning, the HSE06 gaps were within 0.1 eV of VASP's. Its effect on the slabs is untested.", "warnings": ["Under this face, CdZnTe₂'s ordered cell has planes with unlike shares of Cd and Zn, where a random alloy's are alike. So its bare levels and the values belong to this ordering and ending, and needn't be the alloy's.", "CdZnTe₂ is a small ordered cell, which stands for a crystal whose mixed atoms are usually disordered. Its gap and band edges may differ from a random one's by a few tenths of an eV.", "Zn₂SnO₄ is a small ordered cell, which stands for a crystal whose mixed atoms are usually disordered. Its gap and band edges may differ from a random one's by a few tenths of an eV.", "Nothing tests how far the two crystals would react in time, or whether this interface could be grown. Other faces, endings or oxygen contents can give very different values."], "caution": "Some of these results are doubtful; see the notes after them.", "substrate": {"formula": "CdZnTe2", "space_group": "P-4m2", "lattice_lengths_A": [4.431, 4.431, 6.381], "face": "(100)", "cells_in_the_ending": 1, "outer_planes_before_relaxing": "ZnTe, CdTe at 2.2 Å", "on_the_relaxed_bare_face": "each element's outermost atom lies at a depth of 0.0 Å for Te, 0.8 Å for Zn and 2.3 Å for Cd", "hse06_gap_eV": 1.53, "r2scan_rvv10_gap_without_spin_orbit_coupling_eV": 1.36, "spin_orbit_coupling_included": true, "bare_ionisation_energy_eV": 5.42, "bare_electron_affinity_eV": 3.89}, "film": {"formula": "Zn2SnO4", "space_group": "Imma", "lattice_lengths_A": [5.984, 6.236, 8.66], "face": "(100)", "cells_in_the_ending": 1, "outer_planes_before_relaxing": "ZnO₂, Zn₂Sn₂O₄ at 1.5 Å, Zn₂O₄ at 3.0 Å (the cut goes through a plane of Zn₂O₄, and leaves it partly filled, with ZnO₂)", "on_the_relaxed_bare_face": "each element's outermost atom lies at a depth of 0.0 Å for O, 0.2 Å for Zn and 1.3 Å for Sn", "note": "The lattice lengths are the unstrained crystal's, and the bare levels the strained film's.", "hse06_gap_eV": 2.82, "r2scan_rvv10_gap_without_spin_orbit_coupling_eV": 1.53, "spin_orbit_coupling_included": true, "bare_ionisation_energy_eV": 7.42, "bare_electron_affinity_eV": 4.61}, "fit": "1 cell of Zn₂SnO₄(100) on 2 of CdZnTe₂(100), with [010] along [001], in 56.5 Å² and 152 atoms; the film is strained by +2.3% and +2.3% in the plane and −2.0% along its normal", "values": {"valence_offset_eV": -2.17, "conduction_offset_eV": -0.88, "work_of_separation_J_per_m2": 0.88, "shortest_distance_across_A": 1.93, "interface_dipole_eV": -0.17, "alignment": "staggered (type II), with the lower conduction edge in Zn₂SnO₄ and the higher valence edge in CdZnTe₂"}, "standard_errors": {"work_of_separation_J_per_m2": 0.01, "valence_offset_eV": 0.06, "conduction_offset_eV": 0.06, "interface_dipole_eV": 0.11, "shortest_distance_across_A": 0.12}, "definitions": {"valence_offset_eV": "The film's valence edge less the substrate's.", "conduction_offset_eV": "The film's conduction edge less the substrate's.", "work_of_separation_J_per_m2": "The energy to part the interface into two relaxed slabs, with the film still strained.", "shortest_distance_across_A": "The shortest distance between an atom of the substrate and one of the film.", "interface_dipole_eV": "How far joining raises the film's levels against the substrate's, from where a common vacuum level puts them.", "standard_errors": "Rough allowances for tied endings, a field in a slab, charge in r²SCAN's bands or a semimetal's gap on the k-mesh. They aren't statistical, and leave out the method's own error."}, "search": ["the learned potential PET-MAD, with D3's dispersion, relaxed 48 placings of 4 pairs of endings, and has a work of separation of 0.92 J/m² for this one", "CdZnTe₂ ends, before relaxing and in one cell of its face, in ZnTe, CdTe at 2.2 Å", "Zn₂SnO₄ ends, before relaxing and in one cell of its face, in ZnO₂, Zn₂Sn₂O₄ at 1.5 Å, Zn₂O₄ at 3.0 Å (the cut goes through a plane of Zn₂O₄, and leaves it partly filled, with ZnO₂)", "CdZnTe₂'s indices are on its ordered cell's axes, and its (100) is the (110) face of its parent zincblende", "Zn₂SnO₄'s indices are on its ordered cell's axes, and its (100) is the (110) face of its parent spinel"], "other_endings": ["in the same DFT with CdZnTe₂ ending in CdTe, ZnTe at 2.2 Å, which ranks 0.03 J/m² behind: valence offset −2.05 eV, conduction offset −0.76 eV, dipole +0.05 eV and work of separation 0.86 J/m², with a bare ionisation energy of 5.32 eV for CdZnTe₂ and O–Cd nearest across (its joined cell's furthest atom, of Cd, moved 0.76 Å)", "in the same DFT with Zn₂SnO₄ ending in ZnSnO₂, Zn₂O₄ at 1.5 Å, Zn₂Sn₂O₄ at 3.0 Å (the cut goes through a plane of Zn₂Sn₂O₄, and leaves it partly filled, with ZnSnO₂), which ranks 0.07 J/m² behind: valence offset −1.95 eV, conduction offset −0.66 eV, dipole +0.26 eV and work of separation 0.92 J/m², with a bare ionisation energy of 7.63 eV for Zn₂SnO₄ and O–Zn nearest across (its joined cell's furthest atom, of O, moved 0.50 Å)", "another pair of endings ties with the first, in this ranking or in the potential's alone, so its values could have come first"], "bonding": "shortest distance across 1.93 Å (O–Zn, the film's atom first); contacts within 1.17 times their covalent radii and 0.7 Å of both atoms' shortest: O–Zn 1.8 per nm² at 1.93 Å, Zn–Te 1.8 per nm² at 2.52 Å", "structure": {"cell_A": [[0.0, 6.381, 0.0], [-8.861, 0.0, 0.0], [0.0, 0.0, 60.48]], "symbols": "Cd Te Zn Te Cd Te Zn Te Cd Te Zn Te Cd Te Zn Te Cd Te Zn Te Cd Te Zn Te Cd Te Zn Te Cd Te Zn Te Cd Te Zn Te Cd Te Zn Te Zn O O Zn Zn Sn Sn O O O O O O Zn Zn O O Zn Zn Sn Sn O O O O O O Zn Zn O O Zn Zn Sn Sn O O O O O O Zn Zn O O Zn Zn Sn Sn O O O O O O Zn Zn O O Zn Zn Sn Sn O O O O O O Zn Zn O O Zn Zn Sn Sn O O O O O O Zn Zn O O Zn Zn Sn Sn O O O O O O Zn Zn O O Zn Zn Sn Sn O O O O O O Zn", "substrate_atoms": 40, "positions_from_the_learned_potential_A": [[-4.43, 5.92, 8.26], [-2.22, 4.46, 7.54], [-2.22, 3.23, 9.85], [-4.43, 1.75, 9.91], [-4.43, 0.0, 12.11], [-2.22, 4.65, 12.11], [-2.22, 3.19, 14.33], [-4.43, 1.73, 14.33], [-4.43, 0.0, 16.54], [-2.22, 4.65, 16.54], [-2.22, 3.19, 18.76], [-4.43, 1.73, 18.76], [-4.43, 0.0, 20.97], [-2.22, 4.65, 20.97], [-2.23, 3.15, 23.14], [-4.45, 1.71, 23.19], [-4.53, 0.11, 25.53], [-2.28, 4.77, 25.22], [-2.43, 2.84, 26.9], [-4.37, 1.57, 27.87], [-0.0, 5.92, 8.26], [-6.65, 4.46, 7.54], [-6.65, 3.23, 9.85], [-0.0, 1.75, 9.91], [0.0, 0.0, 12.11], [-6.65, 4.65, 12.11], [-6.65, 3.19, 14.33], [0.0, 1.73, 14.33], [0.0, 0.0, 16.54], [-6.65, 4.65, 16.54], [-6.65, 3.19, 18.76], [0.0, 1.73, 18.76], [0.0, 0.0, 20.97], [-6.65, 4.65, 20.97], [-6.64, 3.2, 23.22], [-8.85, 1.72, 23.19], [-8.78, 6.29, 25.37], [-6.6, 4.58, 25.51], [-6.51, 3.14, 27.78], [-0.1, 1.8, 27.43], [-4.32, 3.74, 52.73], [-2.41, 3.74, 52.94], [-2.36, 0.55, 52.9], [-5.11, 0.55, 51.19], [-8.21, 3.74, 51.1], [-2.13, 5.38, 51.69], [-2.13, 2.09, 51.69], [-0.13, 5.38, 51.46], [-4.36, 5.23, 51.55], [-0.13, 2.09, 51.46], [-4.36, 2.25, 51.56], [-2.25, 0.54, 50.19], [-2.24, 3.74, 50.22], [-8.83, 0.55, 50.19], [-4.28, 3.74, 49.97], [-6.62, 0.55, 49.97], [-6.6, 3.74, 49.96], [-0.95, 3.74, 48.64], [-3.43, 0.55, 48.61], [-6.64, 2.14, 48.58], [-6.64, 5.33, 48.58], [-4.57, 2.23, 48.59], [-8.68, 2.04, 48.59], [-4.58, 5.25, 48.59], [-8.68, 5.43, 48.59], [-6.61, 3.74, 47.21], [-6.63, 0.55, 47.21], [-4.41, 3.74, 47.13], [-8.84, 0.55, 47.12], [-2.2, 3.74, 47.04], [-2.18, 0.55, 47.04], [-5.33, 0.54, 45.66], [-7.92, 3.75, 45.66], [-2.19, 5.33, 45.66], [-2.19, 2.14, 45.66], [-0.14, 5.44, 45.66], [-4.25, 5.23, 45.66], [-0.14, 2.04, 45.66], [-4.25, 2.24, 45.66], [-2.18, 0.55, 44.28], [-2.2, 3.74, 44.28], [-8.84, 0.55, 44.19], [-4.41, 3.74, 44.19], [-6.63, 0.55, 44.11], [-6.61, 3.74, 44.11], [-0.9, 3.73, 42.73], [-3.49, 0.56, 42.73], [-6.62, 2.14, 42.73], [-6.62, 5.33, 42.73], [-4.57, 2.24, 42.73], [-8.68, 2.04, 42.72], [-4.57, 5.23, 42.72], [-8.68, 5.43, 42.73], [-6.61, 3.74, 41.35], [-6.63, 0.55, 41.34], [-4.41, 3.74, 41.26], [-8.84, 0.55, 41.26], [-2.2, 3.74, 41.17], [-2.18, 0.55, 41.17], [-5.33, 0.54, 39.79], [-7.92, 3.75, 39.79], [-2.19, 5.33, 39.79], [-2.19, 2.14, 39.79], [-0.14, 5.44, 39.79], [-4.25, 5.23, 39.79], [-0.14, 2.04, 39.79], [-4.25, 2.24, 39.79], [-2.18, 0.55, 38.41], [-2.2, 3.74, 38.41], [-8.84, 0.55, 38.32], [-4.41, 3.74, 38.32], [-6.63, 0.55, 38.24], [-6.61, 3.74, 38.24], [-0.9, 3.73, 36.86], [-3.49, 0.56, 36.86], [-6.62, 2.14, 36.86], [-6.62, 5.33, 36.86], [-4.57, 2.24, 36.86], [-8.68, 2.04, 36.86], [-4.57, 5.23, 36.86], [-8.68, 5.43, 36.86], [-6.61, 3.74, 35.48], [-6.63, 0.55, 35.48], [-4.41, 3.74, 35.39], [-8.84, 0.55, 35.39], [-2.2, 3.74, 35.31], [-2.18, 0.55, 35.31], [-5.36, 0.55, 33.92], [-7.89, 3.74, 33.95], [-2.2, 5.34, 33.95], [-2.2, 2.14, 33.94], [-0.15, 5.42, 33.9], [-4.24, 5.23, 33.91], [-0.15, 2.05, 33.94], [-4.24, 2.25, 33.93], [-2.18, 0.55, 32.54], [-2.17, 3.74, 32.54], [-8.76, 0.54, 32.52], [-4.34, 3.76, 32.32], [-6.67, 0.52, 32.38], [-6.74, 3.77, 32.31], [-0.62, 3.75, 31.35], [-3.77, 0.55, 31.38], [-6.6, 2.14, 30.98], [-6.58, 5.32, 30.88], [-4.6, 2.21, 31.11], [-8.72, 2.03, 31.03], [-4.58, 5.28, 31.04], [-8.74, 5.46, 30.89], [-6.73, 3.7, 29.6], [-6.78, 0.56, 29.67], [-8.81, 0.57, 29.62]], "relaxed_positions_A": [[-4.43, 5.92, 8.26], [-2.22, 4.46, 7.54], [-2.22, 3.23, 9.85], [-4.43, 1.75, 9.91], [-4.43, 0.0, 12.11], [-2.22, 4.65, 12.11], [-2.22, 3.19, 14.33], [-4.43, 1.73, 14.33], [-4.43, 0.0, 16.54], [-2.22, 4.65, 16.54], [-2.22, 3.19, 18.76], [-4.43, 1.73, 18.76], [-4.43, 0.0, 20.97], [-2.22, 4.65, 20.97], [-2.23, 3.15, 23.14], [-4.45, 1.72, 23.2], [-4.53, 0.14, 25.53], [-2.29, 4.78, 25.22], [-2.43, 2.86, 26.91], [-4.35, 1.57, 27.89], [-0.0, 5.92, 8.26], [-6.65, 4.46, 7.54], [-6.65, 3.23, 9.85], [-0.0, 1.75, 9.91], [0.0, 0.0, 12.11], [-6.65, 4.65, 12.11], [-6.65, 3.19, 14.33], [0.0, 1.73, 14.33], [0.0, 0.0, 16.54], [-6.65, 4.65, 16.54], [-6.65, 3.19, 18.76], [0.0, 1.73, 18.76], [0.0, 0.0, 20.97], [-6.65, 4.65, 20.97], [-6.64, 3.22, 23.22], [-8.85, 1.72, 23.19], [-8.79, 6.3, 25.38], [-6.59, 4.6, 25.52], [-6.49, 3.13, 27.77], [-0.1, 1.83, 27.44], [-4.31, 3.73, 52.73], [-2.41, 3.73, 52.94], [-2.36, 0.54, 52.9], [-5.1, 0.54, 51.19], [-8.21, 3.73, 51.1], [-2.13, 5.37, 51.69], [-2.13, 2.09, 51.69], [-0.12, 5.38, 51.46], [-4.36, 5.22, 51.56], [-0.12, 2.08, 51.46], [-4.36, 2.24, 51.56], [-2.25, 0.54, 50.19], [-2.24, 3.73, 50.22], [-8.83, 0.54, 50.19], [-4.28, 3.73, 49.97], [-6.62, 0.54, 49.97], [-6.6, 3.73, 49.96], [-0.95, 3.73, 48.64], [-3.43, 0.54, 48.61], [-6.63, 2.14, 48.58], [-6.63, 5.32, 48.58], [-4.57, 2.22, 48.59], [-8.68, 2.04, 48.59], [-4.57, 5.24, 48.59], [-8.68, 5.43, 48.59], [-6.61, 3.73, 47.21], [-6.63, 0.54, 47.21], [-4.41, 3.73, 47.13], [-8.84, 0.54, 47.13], [-2.2, 3.73, 47.04], [-2.18, 0.54, 47.04], [-5.33, 0.53, 45.66], [-7.92, 3.74, 45.66], [-2.19, 5.33, 45.66], [-2.19, 2.14, 45.66], [-0.14, 5.43, 45.66], [-4.24, 5.23, 45.66], [-0.14, 2.04, 45.66], [-4.24, 2.24, 45.66], [-2.18, 0.54, 44.28], [-2.2, 3.73, 44.28], [-8.84, 0.54, 44.19], [-4.41, 3.73, 44.19], [-6.63, 0.54, 44.11], [-6.61, 3.73, 44.11], [-0.9, 3.72, 42.73], [-3.48, 0.55, 42.73], [-6.62, 2.14, 42.73], [-6.62, 5.33, 42.73], [-4.57, 2.24, 42.73], [-8.67, 2.04, 42.73], [-4.57, 5.23, 42.73], [-8.68, 5.43, 42.73], [-6.61, 3.73, 41.35], [-6.63, 0.54, 41.35], [-4.41, 3.73, 41.26], [-8.84, 0.54, 41.26], [-2.2, 3.73, 41.17], [-2.18, 0.54, 41.18], [-5.33, 0.53, 39.79], [-7.92, 3.74, 39.79], [-2.19, 5.33, 39.79], [-2.19, 2.14, 39.79], [-0.14, 5.43, 39.8], [-4.24, 5.23, 39.79], [-0.14, 2.04, 39.79], [-4.24, 2.24, 39.79], [-2.18, 0.54, 38.41], [-2.2, 3.73, 38.41], [-8.84, 0.54, 38.33], [-4.41, 3.73, 38.33], [-6.63, 0.54, 38.24], [-6.61, 3.73, 38.24], [-0.9, 3.72, 36.86], [-3.48, 0.55, 36.86], [-6.62, 2.14, 36.86], [-6.62, 5.33, 36.86], [-4.57, 2.24, 36.86], [-8.67, 2.04, 36.86], [-4.57, 5.23, 36.86], [-8.68, 5.43, 36.86], [-6.61, 3.73, 35.48], [-6.63, 0.54, 35.48], [-4.41, 3.73, 35.39], [-8.84, 0.54, 35.39], [-2.2, 3.73, 35.31], [-2.18, 0.54, 35.31], [-5.36, 0.54, 33.91], [-7.89, 3.73, 33.95], [-2.2, 5.33, 33.95], [-2.2, 2.14, 33.94], [-0.15, 5.42, 33.91], [-4.24, 5.22, 33.92], [-0.15, 2.05, 33.95], [-4.24, 2.24, 33.95], [-2.18, 0.54, 32.55], [-2.17, 3.74, 32.55], [-8.76, 0.53, 32.52], [-4.35, 3.76, 32.33], [-6.67, 0.51, 32.39], [-6.74, 3.76, 32.31], [-0.61, 3.74, 31.35], [-3.77, 0.54, 31.38], [-6.6, 2.14, 30.98], [-6.59, 5.31, 30.88], [-4.61, 2.2, 31.14], [-8.72, 2.02, 31.05], [-4.58, 5.27, 31.04], [-8.75, 5.45, 30.9], [-6.73, 3.69, 29.61], [-6.79, 0.55, 29.68], [-8.82, 0.56, 29.61]], "largest_force_eV_per_A": 0.04}, "notes_on_the_results": {"warnings": ["Zn₂SnO₄'s bare levels, and so the dipole, are those of its partly filled plane, and may be far from a real surface's. So may the line-up, where the crystals hardly bond."]}, "run_times": ["structure search with the learned potential PET-MAD and D3 (152 atoms): 466 s on 16 vCPUs (AMD EPYC).", "r²SCAN+rVV10 potentials and edges of a bulk crystal in our DFT code, 2 runs (4 to 14 atoms): 5 to 10 s each on 16 vCPUs (AMD EPYC).", "HSE06 band edges of a bulk crystal in our DFT code, 2 runs (4 to 14 atoms): 8 to 15 s each on 16 vCPUs (AMD EPYC).", "r²SCAN+rVV10 relaxation of a slab in our DFT code, 7 runs (40 to 152 atoms): 34 to 1,002 s each on 16 vCPUs (Intel Xeon).", "r²SCAN+rVV10 single point of a slab in our DFT code, 7 runs (40 to 152 atoms): 42 to 728 s each on 16 vCPUs (Intel Xeon)."]}